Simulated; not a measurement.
{"formula": "Ca3AtCl5", "space_group": "Cmmm", "property": "Bader charges", "method": {"name": "r²SCAN+rVV10, with Bader's analysis of the density", "program": "our DFT code", "known_error": "In our tests on over 100 crystals, our DFT code's and VASP's mean charges of an element differed by 0.01 e in the median, and by about 0.3 e at most, in perchlorates, where our DFT code's match a calculation with all the electrons."}, "notes": ["Sites are numbered by element in the order of the structure's list, and are given only where an element's atoms differ by 0.05 e or more.", "A Bader charge is not an oxidation state: in a salt it's usually smaller, and in an alloy it also counts how the atoms share the space.", "Our own script averages the atoms' charges, and gives any maximum of the density on a bond between two like atoms of a non-metal or metalloid to those atoms.", "The values leave out spin–orbit coupling.", "The remaining notes are on the crystal's structure and ground state.", "Nearly all the compounds of At from which the hull is built are copies of like elements' compounds, so a missing competing phase is likelier than usual.", "Spin–orbit coupling, left out unless a result names it, is strong in At. In our r²SCAN tests it raised four astatides' formation energies by 0.2 eV per At atom, lowered KAtF₄'s by as much, and narrowed the astatides' gaps by up to 0.9 eV.", "The gap of a halide in r²SCAN+rVV10 is typically 25 to 35% too narrow, by our tests.", "With spin–orbit coupling a gap in r²SCAN+rVV10 is usually too narrow, so it needn't be nearer the real one than the gap without."], "values": {"mean_charges_e": {"Ca": 1.6, "At": -0.7, "Cl": -0.82}, "charges_of_unlike_sites_e": {"Ca1": 1.57, "Ca2": 1.62, "Ca3": 1.63, "Ca4": 1.57}, "mean_basin_volumes_Å3": {"Ca": 13.7, "At": 53.6, "Cl": 35.5}}, "structure": {"cell": {"a": 8.872, "b": 28.938, "c": 4.259}, "sites": [["Ca", "2a", 0, 0, 0], ["Ca", "2c", 0.5, 0, 0.5], ["Ca", "4i", 0, 0.3398, 0], ["Ca", "4j", 0, 0.1865, 0.5], ["At", "4i", 0, 0.1064, 0], ["Cl", "4h", 0.1965, 0, 0.5], ["Cl", "4i", 0, 0.2434, 0], ["Cl", "4i", 0, 0.4365, 0], ["Cl", "8q", 0.1934, 0.3281, 0.5]], "relaxed_in": "r²SCAN+rVV10", "starting_structure": "a guess, made by putting other elements into another crystal's structure, with its cell estimated from like compounds, by learned potentials and a fit to DFT's volumes"}, "ground_state": {"method": "r²SCAN+rVV10", "program": "our DFT code", "energy_above_hull_meV_per_atom": 50, "magnetic_order": "none"}, "run_times": {"this_property": ["Our DFT code, r²SCAN+rVV10 single point with Bader charges (18 atoms, 72 k-points): 24 s on 16 vCPUs (Intel Xeon)."]}}